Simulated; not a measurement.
{"material": "Pbcn MgNb₂O₆(100) on Fd-3m ZnGa₂O₄(111)", "family": "junctions of semiconductors and insulators", "design": {"substrate": "ZnGa2O4", "film": "MgNb2O6", "fit": 1}, "method": "One abrupt interface between two stoichiometric slabs in vacuum, at 0 K, with the film strained to the substrate. Indices are on the axes of each space group's standard setting. Each crystal was relaxed beforehand in r²SCAN+rVV10 in VASP. The learned potential PET-MAD ranked its faces and endings, and with D3 chose the arrangement, and but for magnetic metals and some other magnets set the film's thinning and inner displacements and each slab's far face, which DFT holds as they are. r²SCAN+rVV10 in our DFT code (PAW, 480 eV, dipole correction) relaxed up to 6 Å on each side of the interface, and the same atoms of each slab alone, for up to three pairs of endings. The values are those of the pair with the highest work of separation less the cost of its two cuts, which is the potential's less what the bare slabs gain in DFT. Band edges are those of the unstrained bulk crystals in HSE06, plus any spin–orbit shift from r²SCAN in VASP, lined up by the atoms' potentials in each slab's middle, and followed to the interface along any field there.", "check_against_measurements": {"summary": "The valence offsets were compared with published measurements on 103 pairs, whatever face was measured, and the conduction offsets on 40, many of them derived from measured gaps. They were 0.91 and 0.93 eV off (root mean square). Half of the valence offsets were within 0.38 eV, but 19 missed by over 1 eV, and the worst by 3.9 eV. Sorted afterwards, those with a face that is said to be made neutral by a partly filled plane, or with a warning of a field, did no better than predicting no change, and those with a gap of over 6 eV were about 1.2 eV off. The work and the dipole are unchecked. About a fifth of the library was added after this comparison: most of its magnets, ordered alloys and semimetals, every crystal of over 24 atoms, and those with Pr, Nd or a noble gas.", "properties": {"valence offset": {"bar": "missed, with a mean error in a change of 0.92 eV, against a bar of 0.35 and 1.76 for predicting no change", "least_change_taken_as_resolved": "0.95 eV"}, "conduction offset": {"bar": "missed, with a mean error in a change of 0.70 eV, against a bar of 0.35 and 1.42 for predicting no change", "least_change_taken_as_resolved": "0.95 eV"}}}, "known_limit": "Our DFT code often warns that a k-mesh, which is shifted off Γ, lacks the crystal's symmetry. For 107 bulk crystals with that warning, the HSE06 gaps were within 0.1 eV of VASP's. Its effect on the slabs is untested.", "warnings": ["Only those faces of MgNb₂O₆ that have small cells were tried, so it may have one of lower energy.", "Nothing tests how far the two crystals would react in time, or whether this interface could be grown. Other faces, endings or oxygen contents can give very different values."], "caution": "Some of these results are doubtful; see the notes after them.", "substrate": {"formula": "ZnGa2O4", "space_group": "Fd-3m", "lattice_lengths_A": [8.322, 8.322, 8.322], "face": "(111)", "cells_in_the_ending": 2, "outer_planes_before_relaxing": "Ga, Zn₂ at 0.6 Å, O₈ at 1.3 Å, Ga₆ at 2.4 Å", "on_the_relaxed_bare_face": "each element's outermost atom lies at a depth of 0.0 Å for Ga, 0.7 Å for Zn and 0.8 Å for O", "hse06_gap_eV": 4.42, "r2scan_rvv10_gap_without_spin_orbit_coupling_eV": 3.2, "spin_orbit_coupling_included": true, "bare_ionisation_energy_eV": 6.49, "bare_electron_affinity_eV": 2.07}, "film": {"formula": "MgNb2O6", "space_group": "Pbcn", "lattice_lengths_A": [14.157, 5.684, 5.014], "face": "(100)", "cells_in_the_ending": 1, "outer_planes_before_relaxing": "Mg, O₄ at 1.2 Å, Nb₂ at 2.3 Å (the cut goes through a plane of Mg₂, and leaves it partly filled, with Mg)", "on_the_relaxed_bare_face": "each element's outermost atom lies at a depth of 0.0 Å for Mg, 0.3 Å for O and 1.5 Å for Nb", "note": "The lattice lengths are the unstrained crystal's, and the bare levels the strained film's.", "hse06_gap_eV": 5.18, "r2scan_rvv10_gap_without_spin_orbit_coupling_eV": 4.09, "spin_orbit_coupling_included": true, "bare_ionisation_energy_eV": 6.78, "bare_electron_affinity_eV": 1.6}, "fit": "2 cells of MgNb₂O₆(100) on 2 of ZnGa₂O₄(111), with [010] along [1-10], in 60.0 Å² and 220 atoms; the film is strained by +3.5% and +1.6% in the plane and −2.5% along its normal", "values": {"valence_offset_eV": -1.63, "conduction_offset_eV": -0.86, "work_of_separation_J_per_m2": 2.91, "shortest_distance_across_A": 1.9, "interface_dipole_eV": -1.34, "alignment": "staggered (type II), with the lower conduction edge in MgNb₂O₆ and the higher valence edge in ZnGa₂O₄"}, "standard_errors": {}, "definitions": {"valence_offset_eV": "The film's valence edge less the substrate's.", "conduction_offset_eV": "The film's conduction edge less the substrate's.", "work_of_separation_J_per_m2": "The energy to part the interface into two relaxed slabs, with the film still strained.", "shortest_distance_across_A": "The shortest distance between an atom of the substrate and one of the film.", "interface_dipole_eV": "How far joining raises the film's levels against the substrate's, from where a common vacuum level puts them."}, "search": ["the learned potential PET-MAD, with D3's dispersion, relaxed 32 placings, and has a work of separation of 2.90 J/m² for this one", "ZnGa₂O₄(111) is made neutral by a partly filled outer plane, and ends, before relaxing and in 2 cells of its face, in Ga, Zn₂ at 0.6 Å, O₈ at 1.3 Å, Ga₆ at 2.4 Å", "MgNb₂O₆ ends, before relaxing and in one cell of its face, in Mg, O₄ at 1.2 Å, Nb₂ at 2.3 Å (the cut goes through a plane of Mg₂, and leaves it partly filled, with Mg)"], "other_endings": [], "bonding": "shortest distance across 1.90 Å (Mg–O, the film's atom first); contacts within 1.17 times their covalent radii and 0.7 Å of both atoms' shortest: Mg–O 6.7 per nm² at 1.90–2.05 Å, O–Zn 1.7 per nm² at 2.01 Å, O–Ga 5.0 per nm² at 2.05–2.11 Å", "structure": {"cell_A": [[-2.942, 5.096, 0.0], [-8.827, -5.096, 0.0], [0.0, 0.0, 53.76]], "symbols": "Ga Zn Zn O O O O O O O O Ga Ga Ga Ga Ga Ga O O O O O O O O Zn Zn Ga Ga Zn Zn O O O O O O O O Ga Ga Ga Ga Ga Ga O O O O O O O O Zn Zn Ga Ga Zn Zn O O O O O O O O Ga Ga Ga Ga Ga Ga O O O O O O O O Zn Zn Ga Ga Zn Zn O O O O O O O O Ga Ga Ga Ga Ga Ga O O O O O O O O Zn Zn Ga Mg O O O O Nb Nb O O O O Nb Nb O O O O Mg Mg O O O O Nb Nb O O O O Nb Nb O O O O Mg Mg O O O O Nb Nb O O O O Nb Nb O O O O Mg Mg O O O O Nb Nb O O O O Nb Nb O O O O Mg Mg O O O O Nb Nb O O O O Nb Nb O O O O Mg Mg O O O O Nb Nb O O O O Nb Nb O O O O Mg", "substrate_atoms": 112, "positions_from_the_learned_potential_A": [[-5.89, 3.39, 7.26], [-8.92, 1.65, 7.96], [-2.86, 1.74, 7.99], [-7.44, -2.47, 8.28], [-7.25, 2.6, 8.12], [-8.8, -0.12, 8.28], [-4.54, 2.58, 8.11], [-10.18, -2.48, 8.32], [-2.98, -0.13, 8.1], [-0.04, -0.02, 8.41], [-5.85, 0.02, 8.43], [-4.49, -0.83, 9.45], [-4.32, 4.3, 9.48], [-5.91, 1.62, 9.45], [-10.25, -0.83, 9.27], [-7.38, -0.87, 9.25], [-8.79, -3.37, 9.27], [-2.94, -1.69, 10.3], [-8.81, -1.69, 10.41], [-7.22, 0.8, 10.58], [-10.45, 0.76, 10.54], [-5.86, -1.56, 10.58], [-1.37, 0.77, 10.58], [-4.5, 0.8, 10.56], [-2.96, 3.53, 10.59], [-5.93, -3.42, 11.21], [-2.9, 1.72, 11.25], [-8.79, -5.08, 11.79], [-5.92, -0.02, 11.81], [-5.88, 3.4, 12.39], [-8.84, -1.7, 12.33], [-4.55, -0.77, 13.06], [-1.34, -0.77, 13.06], [-5.88, 1.54, 13.06], [-10.43, -0.77, 13.06], [-7.22, -0.77, 13.06], [-8.83, -3.55, 13.06], [-8.83, 1.7, 13.17], [-2.94, 1.7, 13.17], [-1.47, 0.85, 14.21], [-7.36, -4.25, 14.21], [-2.94, 3.4, 14.21], [-7.36, 0.85, 14.21], [-4.41, 0.85, 14.21], [-5.88, -1.7, 14.21], [-8.83, -5.1, 15.25], [-5.88, 0.0, 15.25], [-4.28, 2.47, 15.36], [-4.55, -2.63, 15.36], [-2.94, 0.16, 15.36], [-7.22, -2.63, 15.36], [-1.61, 2.47, 15.36], [-8.83, 0.16, 15.36], [-5.88, 3.4, 16.01], [-8.83, -1.7, 16.01], [-5.88, -3.4, 16.61], [-2.94, 1.7, 16.61], [-8.83, -5.1, 17.21], [-5.88, 0.0, 17.21], [-1.61, 0.93, 17.87], [-7.22, -4.17, 17.87], [-2.94, 3.24, 17.87], [-7.49, 0.93, 17.87], [-4.28, 0.93, 17.87], [-5.88, -1.85, 17.87], [-5.88, 3.4, 17.98], [-8.83, -1.7, 17.98], [-7.36, -2.55, 19.01], [-4.41, -2.55, 19.01], [-8.83, 0.0, 19.01], [-4.41, 2.55, 19.01], [-1.47, 2.55, 19.01], [-2.94, -0.0, 19.01], [-5.88, -3.4, 20.05], [-2.94, 1.7, 20.05], [-10.16, -0.93, 20.16], [-1.61, -0.93, 20.16], [-8.83, -3.24, 20.16], [-4.28, -0.93, 20.16], [-7.49, -0.93, 20.16], [-5.88, 1.85, 20.16], [-8.82, -5.09, 20.84], [-5.89, -0.0, 20.83], [-5.88, 3.4, 21.42], [-8.83, -1.7, 21.42], [-5.9, -3.4, 22.01], [-2.93, 1.71, 22.02], [-7.48, -2.46, 22.64], [-7.23, 2.62, 22.69], [-8.81, -0.14, 22.64], [-4.55, 2.62, 22.68], [-10.17, -2.47, 22.64], [-2.95, -0.15, 22.68], [-8.83, -5.09, 22.79], [-5.89, -0.0, 22.81], [-4.41, -0.84, 23.81], [-1.44, -0.83, 23.83], [-5.88, 1.69, 23.81], [-10.28, -0.87, 23.85], [-7.4, -0.87, 23.82], [-8.83, -3.38, 23.84], [-5.89, 3.39, 24.84], [-8.82, -1.7, 24.8], [-7.19, 0.77, 25.01], [-10.4, 0.78, 24.89], [-5.87, -1.53, 24.99], [-1.36, 0.78, 24.95], [-4.57, 0.78, 25.03], [-2.96, 3.56, 24.97], [-8.86, 1.68, 25.47], [-2.91, 1.73, 25.5], [-5.93, -0.08, 26.22], [-2.93, 3.7, 46.5], [-2.7, 1.88, 46.18], [-5.65, 1.9, 46.15], [-4.37, -1.11, 45.8], [-1.61, -0.69, 45.85], [-1.6, 1.18, 44.97], [-5.71, 3.18, 44.9], [-2.92, 0.06, 43.76], [-11.67, -0.07, 43.75], [-10.21, -2.53, 43.61], [-4.34, 2.6, 43.61], [-4.21, 0.59, 42.41], [-3.04, 3.66, 42.39], [-2.99, 1.78, 41.51], [-5.82, 1.58, 41.51], [-4.28, -0.83, 41.29], [-1.38, -0.77, 41.3], [-1.5, 1.05, 40.2], [-5.71, 3.23, 40.2], [-8.82, -5.08, 39.11], [-2.89, -0.04, 39.11], [-4.22, 2.5, 38.9], [-10.22, -2.39, 38.9], [-3.02, 3.69, 38.01], [-4.17, 0.6, 38.01], [-5.82, 1.74, 36.83], [-2.85, 1.7, 36.83], [-4.33, 4.25, 36.67], [-4.34, -0.81, 36.67], [-5.64, 3.14, 35.5], [-1.54, 1.14, 35.49], [-8.75, -4.94, 34.6], [-2.75, -0.05, 34.6], [-4.36, 2.51, 34.39], [-10.29, -2.53, 34.39], [-4.24, 0.69, 33.3], [-2.98, 3.6, 33.3], [-2.85, 1.78, 32.21], [-5.75, 1.72, 32.21], [-4.35, -0.97, 32.0], [-1.52, -0.76, 31.99], [-1.56, 1.14, 31.1], [-5.72, 3.17, 31.16], [-2.86, 0.02, 29.9], [-11.69, -0.01, 29.96], [-10.22, -2.6, 29.74], [-4.41, 2.52, 29.77], [-4.19, 0.64, 28.69], [-3.0, 3.62, 28.7], [-3.14, 1.79, 27.64], [-5.9, 1.49, 27.57], [-4.39, -0.68, 27.41], [-4.22, 4.27, 27.51], [-5.79, 3.33, 26.75], [-7.34, 1.15, 46.5], [-7.12, -0.67, 46.18], [-10.06, -0.65, 46.15], [-8.79, -3.66, 45.8], [-6.02, -3.24, 45.85], [-6.02, -1.37, 44.97], [-10.12, 0.63, 44.9], [-7.33, -2.49, 43.76], [-7.26, 2.48, 43.75], [-5.8, 0.02, 43.61], [-8.75, 0.05, 43.61], [-8.63, -1.96, 42.41], [-7.46, 1.11, 42.39], [-7.4, -0.76, 41.51], [-10.23, -0.97, 41.51], [-8.69, -3.38, 41.29], [-5.79, -3.32, 41.3], [-5.92, -1.5, 40.2], [-10.12, 0.68, 40.2], [-4.4, -2.53, 39.11], [-7.3, -2.59, 39.11], [-8.64, -0.05, 38.9], [-5.81, 0.15, 38.9], [-7.43, 1.14, 38.01], [-8.58, -1.95, 38.01], [-10.23, -0.81, 36.83], [-7.27, -0.85, 36.83], [-8.74, 1.7, 36.67], [-8.76, -3.36, 36.67], [-10.06, 0.6, 35.5], [-5.96, -1.41, 35.49], [-4.34, -2.39, 34.6], [-7.16, -2.6, 34.6], [-8.78, -0.04, 34.39], [-5.88, 0.02, 34.39], [-8.65, -1.86, 33.3], [-7.39, 1.05, 33.3], [-7.26, -0.77, 32.21], [-10.16, -0.83, 32.21], [-8.76, -3.52, 32.0], [-5.93, -3.31, 31.99], [-6.04, -1.41, 31.05], [-10.1, 0.61, 31.12], [-7.29, -2.47, 29.88], [-4.32, -2.47, 29.88], [-5.84, 0.04, 29.79], [-8.81, 0.05, 29.74], [-8.6, -1.95, 28.39], [-7.59, 1.16, 28.64], [-7.39, -0.67, 27.6], [-10.29, -1.08, 27.68], [-8.59, -3.4, 27.45], [-5.72, -3.24, 27.45], [-8.77, -5.0, 26.21]], "relaxed_positions_A": [[-5.89, 3.39, 7.26], [-8.92, 1.65, 7.96], [-2.86, 1.74, 7.99], [-7.44, -2.47, 8.28], [-7.25, 2.6, 8.12], [-8.8, -0.12, 8.28], [-4.54, 2.58, 8.11], [-10.18, -2.48, 8.32], [-2.98, -0.13, 8.1], [-0.04, -0.02, 8.41], [-5.85, 0.02, 8.43], [-4.49, -0.83, 9.45], [-4.32, 4.3, 9.48], [-5.91, 1.62, 9.45], [-10.25, -0.83, 9.27], [-7.38, -0.87, 9.25], [-8.79, -3.37, 9.27], [-2.94, -1.69, 10.3], [-8.81, -1.69, 10.41], [-7.22, 0.8, 10.58], [-10.45, 0.76, 10.54], [-5.86, -1.56, 10.58], [-1.37, 0.77, 10.58], [-4.5, 0.8, 10.56], [-2.96, 3.53, 10.59], [-5.93, -3.42, 11.21], [-2.9, 1.72, 11.25], [-8.79, -5.08, 11.79], [-5.92, -0.02, 11.81], [-5.88, 3.4, 12.39], [-8.84, -1.7, 12.33], [-4.55, -0.77, 13.06], [-1.34, -0.77, 13.06], [-5.88, 1.54, 13.06], [-10.43, -0.77, 13.06], [-7.22, -0.77, 13.06], [-8.83, -3.55, 13.06], [-8.83, 1.7, 13.17], [-2.94, 1.7, 13.17], [-1.47, 0.85, 14.21], [-7.36, -4.25, 14.21], [-2.94, 3.4, 14.21], [-7.36, 0.85, 14.21], [-4.41, 0.85, 14.21], [-5.88, -1.7, 14.21], [-8.83, -5.1, 15.25], [-5.88, 0.0, 15.25], [-4.28, 2.47, 15.36], [-4.55, -2.63, 15.36], [-2.94, 0.16, 15.36], [-7.22, -2.63, 15.36], [-1.61, 2.47, 15.36], [-8.83, 0.16, 15.36], [-5.88, 3.4, 16.01], [-8.83, -1.7, 16.01], [-5.88, -3.4, 16.61], [-2.94, 1.7, 16.61], [-8.83, -5.1, 17.21], [-5.88, 0.0, 17.21], [-1.61, 0.93, 17.87], [-7.22, -4.17, 17.87], [-2.94, 3.24, 17.87], [-7.49, 0.93, 17.87], [-4.28, 0.93, 17.87], [-5.88, -1.85, 17.87], [-5.88, 3.4, 17.98], [-8.83, -1.7, 17.98], [-7.36, -2.55, 19.01], [-4.41, -2.55, 19.01], [-8.83, 0.0, 19.01], [-4.41, 2.55, 19.01], [-1.47, 2.55, 19.01], [-2.94, 0.0, 19.01], [-5.88, -3.4, 20.05], [-2.94, 1.7, 20.05], [-10.16, -0.93, 20.16], [-1.61, -0.93, 20.16], [-8.83, -3.24, 20.16], [-4.28, -0.93, 20.16], [-7.49, -0.93, 20.16], [-5.88, 1.85, 20.16], [-8.82, -5.09, 20.83], [-5.89, -0.0, 20.82], [-5.88, 3.4, 21.41], [-8.83, -1.7, 21.42], [-5.9, -3.4, 22.0], [-2.93, 1.71, 22.01], [-7.47, -2.46, 22.64], [-7.23, 2.62, 22.69], [-8.81, -0.14, 22.64], [-4.55, 2.62, 22.68], [-10.17, -2.47, 22.64], [-2.95, -0.16, 22.68], [-8.83, -5.09, 22.79], [-5.89, -0.0, 22.81], [-4.41, -0.84, 23.8], [-1.44, -0.83, 23.82], [-5.88, 1.7, 23.8], [-10.28, -0.86, 23.85], [-7.4, -0.87, 23.81], [-8.83, -3.37, 23.83], [-5.89, 3.39, 24.84], [-8.82, -1.7, 24.8], [-7.19, 0.77, 25.02], [-10.4, 0.78, 24.89], [-5.87, -1.54, 25.0], [-1.36, 0.78, 24.95], [-4.57, 0.77, 25.03], [-2.96, 3.56, 24.97], [-8.86, 1.68, 25.46], [-2.91, 1.73, 25.47], [-5.93, -0.08, 26.21], [-2.93, 3.7, 46.51], [-2.7, 1.87, 46.2], [-5.65, 1.89, 46.17], [-4.37, -1.11, 45.81], [-1.6, -0.7, 45.86], [-1.6, 1.17, 44.98], [-5.71, 3.17, 44.91], [-2.92, 0.05, 43.78], [-11.67, -0.08, 43.76], [-10.21, -2.53, 43.62], [-4.33, 2.59, 43.62], [-4.21, 0.59, 42.42], [-3.04, 3.65, 42.4], [-2.99, 1.78, 41.52], [-5.82, 1.58, 41.52], [-4.28, -0.84, 41.3], [-1.38, -0.78, 41.31], [-1.5, 1.04, 40.21], [-5.71, 3.23, 40.21], [-8.82, -5.09, 39.12], [-2.89, -0.05, 39.12], [-4.22, 2.49, 38.91], [-10.22, -2.4, 38.91], [-3.01, 3.68, 38.02], [-4.17, 0.59, 38.02], [-5.81, 1.73, 36.84], [-2.85, 1.69, 36.84], [-4.32, 4.24, 36.68], [-4.34, -0.82, 36.68], [-5.64, 3.14, 35.51], [-1.54, 1.13, 35.51], [-8.75, -4.95, 34.61], [-2.75, -0.06, 34.61], [-4.36, 2.5, 34.4], [-10.29, -2.54, 34.4], [-4.23, 0.68, 33.31], [-2.97, 3.59, 33.31], [-2.84, 1.77, 32.22], [-5.75, 1.71, 32.22], [-4.34, -0.98, 32.01], [-1.52, -0.77, 32.0], [-1.55, 1.14, 31.11], [-5.72, 3.16, 31.16], [-2.85, 0.02, 29.91], [-11.69, -0.01, 29.97], [-10.21, -2.61, 29.74], [-4.4, 2.52, 29.78], [-4.19, 0.64, 28.69], [-2.99, 3.62, 28.69], [-3.13, 1.79, 27.66], [-5.89, 1.49, 27.58], [-4.39, -0.69, 27.42], [-4.22, 4.28, 27.52], [-5.79, 3.33, 26.74], [-7.34, 1.15, 46.51], [-7.11, -0.67, 46.2], [-10.06, -0.66, 46.17], [-8.78, -3.66, 45.81], [-6.02, -3.25, 45.86], [-6.01, -1.38, 44.98], [-10.12, 0.62, 44.91], [-7.33, -2.49, 43.78], [-7.26, 2.47, 43.76], [-5.8, 0.02, 43.62], [-8.75, 0.04, 43.62], [-8.62, -1.96, 42.42], [-7.46, 1.1, 42.4], [-7.4, -0.77, 41.52], [-10.23, -0.97, 41.52], [-8.69, -3.39, 41.3], [-5.79, -3.33, 41.31], [-5.91, -1.51, 40.21], [-10.12, 0.68, 40.21], [-4.4, -2.54, 39.12], [-7.3, -2.6, 39.12], [-8.63, -0.06, 38.91], [-5.8, 0.15, 38.91], [-7.43, 1.13, 38.02], [-8.58, -1.96, 38.02], [-10.23, -0.82, 36.84], [-7.26, -0.86, 36.84], [-8.74, 1.69, 36.68], [-8.76, -3.37, 36.68], [-10.06, 0.59, 35.51], [-5.96, -1.41, 35.51], [-4.33, -2.4, 34.61], [-7.16, -2.61, 34.61], [-8.78, -0.05, 34.4], [-5.88, 0.01, 34.4], [-8.65, -1.87, 33.31], [-7.39, 1.04, 33.31], [-7.26, -0.78, 32.22], [-10.16, -0.84, 32.22], [-8.76, -3.52, 32.01], [-5.93, -3.32, 32.0], [-6.03, -1.42, 31.06], [-10.09, 0.6, 31.12], [-7.29, -2.48, 29.9], [-4.32, -2.48, 29.89], [-5.82, 0.04, 29.81], [-8.8, 0.05, 29.75], [-8.58, -1.96, 28.41], [-7.59, 1.16, 28.64], [-7.38, -0.67, 27.62], [-10.28, -1.07, 27.69], [-8.57, -3.41, 27.46], [-5.73, -3.24, 27.45], [-8.77, -4.99, 26.2]], "largest_force_eV_per_A": 0.02}, "notes_on_the_results": {"warnings": ["Alone, the slab of ZnGa₂O₄ carries a field, by which its bare levels were moved 0.12 eV.", "Alone, the slab of ZnGa₂O₄ has states deep in its gap, as a face that isn't fully reconstructed does. Its bare levels, the dipole and the work may therefore be far from a real surface's, and so may the line-up where the crystals hardly bond.", "MgNb₂O₆'s bare levels, and so the dipole, are those of its partly filled plane, and may be far from a real surface's. So may the line-up, where the crystals hardly bond.", "The joined cell has rearranged, moving an atom of Mg in MgNb₂O₆ by 1.7 Å, and another search could end elsewhere.", "The crystals have begun to react or mix, and the values include that. These atoms have lost at least half of their shortest bonds to their own crystal, and are bonded to the other: 1 O of MgNb₂O₆ (from Mg to Zn)."]}, "run_times": ["structure search with the learned potential PET-MAD and D3 (220 atoms): 581 s on 16 vCPUs (AMD EPYC).", "r²SCAN+rVV10 potentials and edges of a bulk crystal in our DFT code, 2 runs (14 to 36 atoms): 4 to 7 s each on 16 vCPUs (AMD EPYC).", "HSE06 band edges of a bulk crystal in our DFT code (14 atoms): 18 s on 16 vCPUs (Intel Xeon).", "HSE06 band edges of a bulk crystal in our DFT code (36 atoms): 15 s on 60 vCPUs (AMD EPYC).", "r²SCAN+rVV10 relaxation of a slab in our DFT code, 3 runs (108 to 220 atoms): 116 to 2,104 s each on 16 vCPUs (Intel Xeon).", "r²SCAN+rVV10 single point of a slab in our DFT code, 3 runs (108 to 220 atoms): 80 to 264 s each on 16 vCPUs (Intel Xeon)."]}